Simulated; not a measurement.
{"series": "Pairs of a vacancy of Al with a defect on a site of Al in wurtzite AlN, at the charge 0", "what_changes": "the partner", "about": "These values are gathered from the members' own records, and the series may have further members that aren't given here. A pair of members is compared in the methods that have both. The methods disagree on it if two put it in opposite orders, each by more than any stated margin, and it's otherwise too close to tell if one is within that margin. Signs are counted likewise. A percentage is null where the mean size is within the margin. Agreement between methods doesn't show that they're right.", "quantities": [{"quantity": "the relaxation volume, in Å³", "methods_and_checks": ["Plane-wave PAW DFT, from supercells' stresses, with each method on its own lattice. Against measurements, and as a share of their mean size, HSE06 missed the volumes of 12 dopants in Si, Ge, GaAs and diamond by 20% on average, the pressure shifts of 16 levels in Si, Ge, GaAs and InP by 19%, and the traceless dipoles of 6 defects in Si and diamond by 26%, with every clear sign right. Most of those levels' shifts are largely the band's own. No other host was checked, and so no oxide or nitride."], "members": [{"member": "Be on a site of Al", "HSE06": 2.0, "DD-r²SCAN": 1.9, "r²SCAN": 1.5}, {"member": "Ge on a site of Al", "HSE06": 3.9, "DD-r²SCAN": 3.8, "r²SCAN": 3.6}, {"member": "Hf on a site of Al", "HSE06": 9.8, "DD-r²SCAN": 9.7, "r²SCAN": 9.5}, {"member": "Mg on a site of Al", "HSE06": 10.9, "DD-r²SCAN": 10.5, "r²SCAN": 10.3}, {"member": "Si on a site of Al", "HSE06": 0.5, "DD-r²SCAN": 0.6, "r²SCAN": -0.3}, {"member": "Zn on a site of Al", "HSE06": 9.9, "DD-r²SCAN": 9.5, "r²SCAN": 8.9}, {"member": "Zr on a site of Al", "HSE06": 10.3, "DD-r²SCAN": 10.3, "r²SCAN": 10.2}], "agreement": {"margin": 0.7, "all methods": {"on_each_member's_sign": {"agree": 6, "disagree": 0, "too_close_to_tell": 1}, "on_each_pair's_order": {"agree": 17, "disagree": 0, "too_close_to_tell": 4}}, "DD-r²SCAN against HSE06": {"on_each_member's_sign": {"agree": 6, "disagree": 0, "too_close_to_tell": 1}, "on_each_pair's_order": {"agree": 17, "disagree": 0, "too_close_to_tell": 4}, "mean_difference": -0.143, "mean_absolute_difference_as_percent_of_the_mean_size": 2.5, "mean_absolute_difference_in_changes_between_members_as_percent_of_their_mean_size": 4.3}, "r²SCAN against HSE06": {"on_each_member's_sign": {"agree": 6, "disagree": 0, "too_close_to_tell": 1}, "on_each_pair's_order": {"agree": 17, "disagree": 0, "too_close_to_tell": 4}, "mean_difference": -0.514, "mean_absolute_difference_as_percent_of_the_mean_size": 7.6, "mean_absolute_difference_in_changes_between_members_as_percent_of_their_mean_size": 7.4}}}]}